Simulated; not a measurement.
{"series": "Adsorption of the hydrides of C, N, O and F on fluorinated monoclinic ZrO₂(-111), with 18.0 F per nm², beyond DFT", "what_changes": "the element", "about": "These values are gathered from the members' own records, and the series may have further members that aren't given here. A pair of members is compared in the methods that have both. The methods disagree on it if two put it in opposite orders, each by more than any stated margin, and it's otherwise too close to tell if one is within that margin. Signs are counted likewise. A percentage is null where the mean size is within the margin. Agreement between methods doesn't show that they're right.", "quantities": [{"quantity": "adsorption energy, in eV", "methods_and_checks": ["Plane-wave PAW DFT, with one adsorbate in a periodic slab's cell. A learned potential proposed the poses, r²SCAN+rVV10 relaxed the best, and the other functionals took its lowest structure, which they relaxed again on metals and left as it was elsewhere, so another form may be lower in them. Each value is for the lowest structure found in which the adsorbate stays whole, counted from the clean slab and the free adsorbate, and is negative for binding. A member that reacted in every start, or in effect in its lowest structure, is missing. Reactions weren't searched for and no barrier was calculated, so a member with no remark on a lower product may be only metastable too. Members can also differ in their cell, as each one's coverage shows, and unlike surfaces in their slab's thickness and in how fully they're ended. The methods beyond DFT are single points on r²SCAN+rVV10's structures. The RPA takes the whole slab and PBEsol's orbitals, and rSE adds renormalised single excitations. A CCSD(T)-corrected value is RPA+rSE's on the slab, or failing that r²SCAN+rVV10's, plus CCSD(T)'s difference from it on a capped cluster."], "members": [{"member": "NH3", "note": "0.8 per nm²; N bonded to the surface's Zr at 2.39 Å, hydrogen-bonded, with 1 Zr–F bond of the slab opened; counted from a metastable form of the clean slab; in r²SCAN+rVV10 its class is unchecked against measurements; in RPA+rSE its class is unchecked against measurements", "RPA+rSE": -1.3, "RPA": -1.31, "r²SCAN+rVV10": -1.35, "rev-vdW-DF2": -1.2, "RPBE-D3": -1.07, "HSE06-D3": -1.39, "ωB97M-V": -1.37}, {"member": "H2O", "note": "0.8 per nm²; O bonded to the surface's Zr at 2.31 Å, hydrogen-bonded, with 1 Zr–F bond of the slab opened; counted from a metastable form of the clean slab; in r²SCAN+rVV10 its class is unchecked against measurements; in RPA+rSE its class is unchecked against measurements", "RPA+rSE": -1.04, "RPA": -1.02, "r²SCAN+rVV10": -1.11, "rev-vdW-DF2": -0.95, "RPBE-D3": -0.73, "HSE06-D3": -1.1, "ωB97M-V": -1.11}, {"member": "HF", "note": "0.8 per nm²; F bonded to the surface's Zr at 2.28 Å, hydrogen-bonded; counted from a metastable form of the clean slab; in r²SCAN+rVV10 its class is unchecked against measurements; in RPA+rSE its class is unchecked against measurements", "RPA+rSE": -0.72, "RPA": -0.57, "r²SCAN+rVV10": -0.78, "rev-vdW-DF2": -0.6, "RPBE-D3": -0.3, "HSE06-D3": -0.65, "ωB97M-V": -0.72}], "agreement": {"margin": 0.05, "all methods": {"on_each_member's_sign": {"agree": 3, "disagree": 0}, "on_each_pair's_order": {"agree": 3, "disagree": 0}}, "RPA against RPA+rSE": {"on_each_member's_sign": {"agree": 3, "disagree": 0}, "on_each_pair's_order": {"agree": 3, "disagree": 0}, "mean_difference": 0.0533, "mean_absolute_difference_as_percent_of_the_mean_size": 5.9, "mean_absolute_difference_in_changes_between_members_as_percent_of_their_mean_size": 27.6}, "r²SCAN+rVV10 against RPA+rSE": {"on_each_member's_sign": {"agree": 3, "disagree": 0}, "on_each_pair's_order": {"agree": 3, "disagree": 0}, "mean_difference": -0.06, "mean_absolute_difference_as_percent_of_the_mean_size": 5.9, "mean_absolute_difference_in_changes_between_members_as_percent_of_their_mean_size": 3.4}, "rev-vdW-DF2 against RPA+rSE": {"on_each_member's_sign": {"agree": 3, "disagree": 0}, "on_each_pair's_order": {"agree": 3, "disagree": 0}, "mean_difference": 0.103, "mean_absolute_difference_as_percent_of_the_mean_size": 10.1, "mean_absolute_difference_in_changes_between_members_as_percent_of_their_mean_size": 5.2}, "RPBE-D3 against RPA+rSE": {"on_each_member's_sign": {"agree": 3, "disagree": 0}, "on_each_pair's_order": {"agree": 3, "disagree": 0}, "mean_difference": 0.32, "mean_absolute_difference_as_percent_of_the_mean_size": 31.4, "mean_absolute_difference_in_changes_between_members_as_percent_of_their_mean_size": 32.8}, "HSE06-D3 against RPA+rSE": {"on_each_member's_sign": {"agree": 3, "disagree": 0}, "on_each_pair's_order": {"agree": 3, "disagree": 0}, "mean_difference": -0.0267, "mean_absolute_difference_as_percent_of_the_mean_size": 7.2, "mean_absolute_difference_in_changes_between_members_as_percent_of_their_mean_size": 27.6}, "ωB97M-V against RPA+rSE": {"on_each_member's_sign": {"agree": 3, "disagree": 0}, "on_each_pair's_order": {"agree": 3, "disagree": 0}, "mean_difference": -0.0467, "mean_absolute_difference_as_percent_of_the_mean_size": 4.6, "mean_absolute_difference_in_changes_between_members_as_percent_of_their_mean_size": 12.1}}}]}